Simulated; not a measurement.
{"subject": "Diffusion of S along the Σ11 (332)[1-10] symmetric tilt boundary of Cu (fcc)", "series": ["Solutes and the host's own atoms diffusing along the Σ11 (332)[1-10] symmetric tilt boundary of Cu (fcc), in which the moving element changes", "Diffusion of S along grain boundaries of Cu (fcc), in which the boundary changes", "Diffusion of S along the Σ11 (332)[1-10] symmetric tilt boundary of metals, in which the host changes"], "method": "Plane-wave PAW r²SCAN, at a cutoff of 450 eV, with no spin–orbit coupling, zero-point energy, tunnelling or entropy. The periodic cell has 248 sites and one defect, 10.1 Å from its images. Its size is fixed, as are the atoms at its second boundary, 12.1 Å away. The perfect crystal's cell has 108 sites, and meshes that are about as dense. A learned potential proposed the defect's forms and the hops between them, some of several atoms at once, within about 4.5 Å of the boundary. An optimiser of ours then relaxed on r²SCAN's forces the forms that might be lowest, and the forms and saddles of the lowest routes, aiming at 0.03 eV/Å, on 4 k-points and with a Gaussian smearing of 0.25 eV. Those runs had no spin. It passed by those of the host's hops that the potential, corrected by the case's DFT results, put about 0.3 eV or more under their route's top. Hops in which atoms pass from site to site in a ring round the cell were left out. Each relaxed hop was traced from end to end, in steps that move no atom by more than about 1 Å, so a short one may have no points but its ends and its top. No frequencies were calculated. Each energy is a single point on 21 k-points, with a search for lower electronic states, extrapolated from a smearing of 0.15 eV. There the program solves a few k-points and interpolates to the rest, and the search's trials take a coarser mesh. The other methods are such single points on r²SCAN's deciding structures, on 21 k-points, scaled to their own volume of Cu: PBEsol (360 eV, lengths × 0.9964) and RPBE (360 eV, lengths × 1.0269). Lengths, charges and moments are r²SCAN's. A route is a chain of hops that carries S on without end, at least partly along the named direction, and its migration barrier is its highest point over that defect's lowest form. A guest and its vacancy or extra atom travel together, within about half the cell's width, so routes on which they part are left out. Each activation energy counts from the lowest state in its own cell, so where the boundary binds the mover it can have a higher one than the crystal and still carry more. An activation energy adds the cost of forming that defect from the lowest state of S in the same cell, with the host's atoms taken from or given to the perfect crystal.", "known_errors": "In random cases without a gap, a second search, twice as hard and on another potential, changed the easiest direction's value by 0.03 eV on average (2% of the mean value), and by over 0.1 eV in 4 of 32, and the other direction's by 0.02 eV on average (1% of the mean value), and by over 0.1 eV in 3 of 32. In tests, mostly of metals' grain boundaries, a new search in a cell of about twice the area changed the easiest direction's value by 0.15 eV on average (8% of the mean value), and by over 0.1 eV in 7 of 12, and the other direction's by 0.13 eV on average (6% of the mean value), and by over 0.1 eV in 3 of 11. One ordered boundary or interface at 0 K isn't a real one, which is more disordered and has many routes.", "lab_check": "This sort missed its lab check, of activation energies in metals. Differences between guests in one metal were off by 0.41 eV, or 148% of their measured size. Differences between metals' self-diffusion were off by 0.50 eV, or 54% of their measured size. Most guests' measurements are of the triple product, which includes segregation, and were compared with the route's top over the guest in the perfect crystal. The median of three of our higher-energy boundaries stood for a polycrystal. Each was taken in its easiest direction, though a real polycrystal needs the harder ones too.", "clean_boundary": {"method": "r²SCAN", "crystal": "fcc", "sigma": 11, "disorientation_deg": 50.48, "energy_J_m2": 0.771, "excess_volume_A": 0.24, "work_of_separation_J_m2": 2.65, "roomiest_hole_radius_A": 2.02, "roomiest_hole_radius_in_the_bulk_A": 1.79, "repeat_in_coincidence_cells": 1, "found_by": "A search of 1,352 trials on interatomic potentials, ranked by the learned PET-MAD, varied the grains' slide, the boundary's number of atoms and its repeat, at the crystal's composition. r²SCAN relaxed the lowest candidates, and this is the lowest of those that ended soundly, or the simplest that ties with it."}, "in_the_perfect_crystal": [{"defect": "S on a site", "searched": {"PET-MAD": {"starts": 5, "forms": 1}, "r²SCAN": {"forms": 1}}, "forms": [{"form": "A", "S": {"neighbours_A": {"Cu": [2.55, 2.55, 2.55, 2.56, 2.56, 2.56, 2.56, 2.56, 2.57, 2.57, 2.57, 2.57]}, "next_atom_beyond_those_A": 3.59, "Voronoi_volume_A3": 11.9, "from_the_nearest_Cu_site_A": 0.01, "Bader_charge_e": -0.75}, "over_the_lowest_form_eV": {"r²SCAN": 0.0}}], "lowest_form_over_the_lowest_state_of_S_here_eV": {"r²SCAN": 0.0, "PBEsol": 0.0, "RPBE": 0.0}}, {"defect": "S in place of Cu, with one Cu vacancy", "searched": {"PET-MAD": {"starts": 20, "forms": 5, "paths": 9}, "r²SCAN": {"forms": 1, "paths": 2}}, "forms": [{"form": "A", "S": {"neighbours_A": {"Cu": [2.4, 2.4, 2.41, 2.41, 2.55, 2.58, 2.7, 2.71, 2.72, 2.72, 2.81]}, "next_atom_beyond_those_A": 3.39, "Voronoi_volume_A3": 13.1, "from_the_nearest_Cu_site_A": 0.29, "Bader_charge_e": -0.74}, "emptiest_Cu_site_before_it_was_emptied": {"neighbours_A": {"Cu": [2.53, 2.53, 2.53, 2.53, 2.53, 2.53, 2.53, 2.53, 2.53, 2.53, 2.53, 2.53]}, "next_atom_beyond_those_A": 3.58, "Voronoi_volume_A3": 11.4}, "nearest_atom_to_that_site_now_A": 2.24, "S_to_that_A": 2.24, "over_the_lowest_form_eV": {"r²SCAN": 0.0}}], "lowest_form_over_the_lowest_state_of_S_here_eV": {"r²SCAN": 0.73, "PBEsol": 0.87, "RPBE": 0.64}, "main_hops": [{"hop": 1, "between_forms": ["A", "A"], "atoms_that_move_A": [["S", 1.96]], "S_at_the_top": {"neighbours_A": {"Cu": [2.25, 2.26, 2.29, 2.29]}, "next_atom_beyond_those_A": 2.73, "Voronoi_volume_A3": 14.4, "Bader_charge_e": -0.71}, "top_over_its_two_ends_eV": {"r²SCAN": [0.2, 0.2]}, "top_over_the_lowest_form_eV": {"r²SCAN": 0.2}}, {"hop": 2, "between_forms": ["A", "A"], "atoms_that_move_A": [["Cu", 2.5]], "Cu_at_the_top": {"neighbours_A": {"S": [2.25], "Cu": [2.34, 2.36, 2.36, 2.75, 2.75, 2.75, 2.76]}, "next_atom_beyond_those_A": 3.29, "Voronoi_volume_A3": 14.5, "Bader_charge_e": 0.2}, "top_over_its_two_ends_eV": {"r²SCAN": [0.74, 0.74]}, "top_over_the_lowest_form_eV": {"r²SCAN": 0.74}}], "lowest_route_in_any_direction": {"hops_in_a_repeat": 4, "repeat_A": 2.53, "highest_hop": 2, "migration_barrier_eV": {"r²SCAN": 0.74, "PBEsol": 0.74, "RPBE": 0.64}}}, {"defect": "S as an interstitial, or on a site beside an interstitial Cu atom", "not_calculated": "The learned potential put this defect's forms, and any routes that it found, over 1 eV above another's."}], "at_the_boundary": [{"defect": "S on a site", "searched": {"PET-MAD": {"starts": 27, "forms": 11}, "r²SCAN": {"forms": 5}}, "forms": [{"form": "A", "S": {"height_A": 1.07, "neighbours_A": {"Cu": [2.33, 2.33, 2.33, 2.41, 2.41, 2.57, 2.58, 2.71, 2.99, 2.99, 3.01]}, "next_atom_beyond_those_A": 3.32, "Voronoi_volume_A3": 12.5, "from_the_nearest_Cu_site_A": 0.24, "Bader_charge_e": -0.75}, "over_the_lowest_form_eV": {"r²SCAN": 0.0}}, {"form": "B", "S": {"height_A": 0.59, "neighbours_A": {"Cu": [2.32, 2.38, 2.44, 2.44, 2.46, 2.46, 2.48, 2.48, 2.58, 2.59]}, "next_atom_beyond_those_A": 3.37, "Voronoi_volume_A3": 11.5, "from_the_nearest_Cu_site_A": 0.08, "Bader_charge_e": -0.79}, "over_the_lowest_form_eV": {"r²SCAN": 0.0}}], "lowest_form_over_the_lowest_state_of_S_here_eV": {"r²SCAN": 0.01, "PBEsol": 0.0, "RPBE": 0.01}}, {"defect": "S in place of Cu, with one Cu vacancy", "searched": {"PET-MAD": {"starts": 270, "forms": 234, "paths": 308}, "r²SCAN": {"forms": 9, "paths": 9, "further_tops_looked_at": 11}}, "forms": [{"form": "A", "S": {"height_A": 0.56, "neighbours_A": {"Cu": [2.31, 2.34, 2.34, 2.35, 2.37, 2.46, 2.47, 2.5, 2.68]}, "next_atom_beyond_those_A": 3.31, "Voronoi_volume_A3": 11.7, "from_the_nearest_Cu_site_A": 0.17, "Bader_charge_e": -0.81}, "emptiest_Cu_site_before_it_was_emptied": {"height_A": 0.59, "neighbours_A": {"Cu": [2.35, 2.4, 2.42, 2.42, 2.46, 2.46, 2.51, 2.51, 2.53, 2.53]}, "next_atom_beyond_those_A": 3.18, "Voronoi_volume_A3": 11.5}, "nearest_atom_to_that_site_now_A": 2.04, "S_to_that_A": 2.46, "over_the_lowest_form_eV": {"r²SCAN": 0.0}}, {"form": "B", "S": {"height_A": 0.15, "neighbours_A": {"Cu": [2.26, 2.27, 2.3, 2.34]}, "next_atom_beyond_those_A": 2.59, "Voronoi_volume_A3": 14.8, "from_the_nearest_Cu_site_A": 1.3, "Bader_charge_e": -0.71}, "emptiest_Cu_site_before_it_was_emptied": {"height_A": 0.65, "neighbours_A": {"Cu": [2.49, 2.49, 2.51, 2.51, 2.53, 2.53, 2.56, 2.59, 2.59, 2.6, 2.61, 2.61]}, "next_atom_beyond_those_A": 3.6, "Voronoi_volume_A3": 11.8}, "nearest_atom_to_that_site_now_A": 1.67, "S_to_that_A": 1.67, "over_the_lowest_form_eV": {"r²SCAN": 0.38}}, {"form": "C", "S": {"height_A": 0.27, "neighbours_A": {"Cu": [2.37, 2.39, 2.41, 2.44, 2.45, 2.5, 2.52, 2.7, 2.89, 2.91]}, "next_atom_beyond_those_A": 3.13, "Voronoi_volume_A3": 12.7, "from_the_nearest_Cu_site_A": 0.45, "Bader_charge_e": -0.78}, "emptiest_Cu_site_before_it_was_emptied": {"height_A": 0.59, "neighbours_A": {"Cu": [2.35, 2.4, 2.42, 2.42, 2.46, 2.46, 2.51, 2.51, 2.53, 2.53]}, "next_atom_beyond_those_A": 3.18, "Voronoi_volume_A3": 11.5}, "nearest_atom_to_that_site_now_A": 1.62, "S_to_that_A": 2.7, "host_atoms_well_off_their_sites": 1, "over_the_lowest_form_eV": {"r²SCAN": 0.41}}, {"form": "D", "S": {"height_A": 1.04, "neighbours_A": {"Cu": [2.32, 2.33, 2.34, 2.41, 2.41, 2.57, 2.57, 2.73, 2.95, 3.0, 3.0]}, "next_atom_beyond_those_A": 3.3, "Voronoi_volume_A3": 12.5, "from_the_nearest_Cu_site_A": 0.26, "Bader_charge_e": -0.74}, "emptiest_Cu_site_before_it_was_emptied": {"height_A": 0.59, "neighbours_A": {"Cu": [2.35, 2.4, 2.42, 2.42, 2.46, 2.46, 2.51, 2.51, 2.53, 2.53]}, "next_atom_beyond_those_A": 3.18, "Voronoi_volume_A3": 11.5}, "nearest_atom_to_that_site_now_A": 1.62, "S_to_that_A": 4.04, "host_atoms_well_off_their_sites": 1, "over_the_lowest_form_eV": {"r²SCAN": 0.42}}, {"form": "E", "S": {"height_A": 0.56, "neighbours_A": {"Cu": [2.33, 2.33, 2.35, 2.37, 2.39, 2.45, 2.48, 2.57, 2.79]}, "next_atom_beyond_those_A": 3.38, "Voronoi_volume_A3": 12.4, "from_the_nearest_Cu_site_A": 0.29, "Bader_charge_e": -0.79}, "emptiest_Cu_site_before_it_was_emptied": {"height_A": 0.65, "neighbours_A": {"Cu": [2.49, 2.49, 2.51, 2.51, 2.53, 2.53, 2.56, 2.59, 2.59, 2.6, 2.61, 2.61]}, "next_atom_beyond_those_A": 3.6, "Voronoi_volume_A3": 11.8}, "nearest_atom_to_that_site_now_A": 2.23, "S_to_that_A": 2.23, "over_the_lowest_form_eV": {"r²SCAN": 0.48}}, {"form": "F", "S": {"height_A": 0.29, "neighbours_A": {"Cu": [2.31, 2.34, 2.4, 2.41]}, "next_atom_beyond_those_A": 2.65, "Voronoi_volume_A3": 13.9, "from_the_nearest_Cu_site_A": 0.55, "Bader_charge_e": -0.74}, "emptiest_Cu_site_before_it_was_emptied": {"height_A": 1.07, "neighbours_A": {"Cu": [2.35, 2.49, 2.49, 2.49, 2.49, 2.53, 2.53, 2.55, 2.65, 2.65, 2.92]}, "next_atom_beyond_those_A": 3.45, "Voronoi_volume_A3": 12.4}, "nearest_atom_to_that_site_now_A": 2.08, "S_to_that_A": 2.2, "over_the_lowest_form_eV": {"r²SCAN": 0.57}}, {"form": "G", "S": {"height_A": 0.2, "neighbours_A": {"Cu": [2.3, 2.31, 2.38, 2.41, 2.42, 2.6, 2.7, 2.87]}, "next_atom_beyond_those_A": 2.97, "Voronoi_volume_A3": 13.3, "from_the_nearest_Cu_site_A": 0.6, "Bader_charge_e": -0.76}, "emptiest_Cu_site_before_it_was_emptied": {"height_A": 0.65, "neighbours_A": {"Cu": [2.49, 2.49, 2.51, 2.51, 2.53, 2.53, 2.56, 2.59, 2.59, 2.6, 2.61, 2.61]}, "next_atom_beyond_those_A": 3.6, "Voronoi_volume_A3": 11.8}, "nearest_atom_to_that_site_now_A": 2.16, "S_to_that_A": 2.46, "over_the_lowest_form_eV": {"r²SCAN": 0.78}}], "lowest_form_over_the_lowest_state_of_S_here_eV": {"r²SCAN": 0.26, "PBEsol": 0.32, "RPBE": 0.23}, "main_hops": [{"hop": 1, "between_forms": ["C", "E"], "atoms_that_move_A": [["S", 2.42]], "S_at_the_top": {"height_A": 0.31, "neighbours_A": {"Cu": [2.2, 2.21, 2.35, 2.36, 2.4, 2.53]}, "next_atom_beyond_those_A": 2.98, "Voronoi_volume_A3": 13.7, "Bader_charge_e": -0.75}, "top_over_its_two_ends_eV": {"r²SCAN": [0.4, 0.34]}, "top_over_the_lowest_form_eV": {"r²SCAN": 0.81}}, {"hop": 2, "between_forms": ["B", "D"], "atoms_that_move_A": [["Cu", 2.39], ["S", 1.17], ["Cu", 0.82]], "S_at_the_top": {"height_A": 0.49, "neighbours_A": {"Cu": [2.28, 2.28, 2.33, 2.35, 2.53, 2.58]}, "next_atom_beyond_those_A": 3.05, "Voronoi_volume_A3": 13.8, "Bader_charge_e": -0.73}, "top_over_its_two_ends_eV": {"r²SCAN": [0.47, 0.43]}, "top_over_the_lowest_form_eV": {"r²SCAN": 0.85}}, {"hop": 3, "between_forms": ["C", "G"], "atoms_that_move_A": [["Cu", 2.13]], "Cu_at_the_top": {"height_A": 0.57, "neighbours_A": {"S": [2.3], "Cu": [2.34, 2.39, 2.43]}, "next_atom_beyond_those_A": 2.68, "Voronoi_volume_A3": 14.0, "Bader_charge_e": 0.19}, "top_over_its_two_ends_eV": {"r²SCAN": [0.51, 0.14]}, "top_over_the_lowest_form_eV": {"r²SCAN": 0.92}}, {"hop": 4, "between_forms": ["F", "G"], "atoms_that_move_A": [["Cu", 2.39]], "Cu_at_the_top": {"height_A": 0.58, "neighbours_A": {"S": [2.27], "Cu": [2.35, 2.5, 2.56, 2.58, 2.76]}, "next_atom_beyond_those_A": 3.05, "Voronoi_volume_A3": 15.2, "Bader_charge_e": 0.21}, "top_over_its_two_ends_eV": {"r²SCAN": [0.47, 0.25]}, "top_over_the_lowest_form_eV": {"r²SCAN": 1.03}}], "lowest_route_along_[1-10]": {"hops_in_a_repeat": 6, "repeat_A": {"[1-10]": 2.53, "[11-3]": 0.0}, "highest_hop": 2, "migration_barrier_eV": {"r²SCAN": 0.85, "PBEsol": 0.93, "RPBE": 0.73}}, "lowest_route_along_[11-3]": {"hops_in_a_repeat": 14, "repeat_A": {"[1-10]": 0.0, "[11-3]": 11.86}, "highest_hop": 4, "migration_barrier_eV": {"r²SCAN": 1.03, "PBEsol": 1.1, "RPBE": 0.89}}}, {"defect": "S as an interstitial, or on a site beside an interstitial Cu atom", "searched": {"PET-MAD": {"starts": 182, "forms": 29, "paths": 111}, "r²SCAN": {"forms": 4, "paths": 5}}, "forms": [{"form": "A", "S": {"height_A": 0.48, "neighbours_A": {"Cu": [2.23, 2.24, 2.24, 2.29, 2.29, 2.29, 2.35, 2.35]}, "next_atom_beyond_those_A": 3.23, "Voronoi_volume_A3": 10.3, "from_the_nearest_Cu_site_A": 2.01, "Bader_charge_e": -0.83}, "over_the_lowest_form_eV": {"r²SCAN": 0.0}}, {"form": "B", "S": {"height_A": 0.96, "neighbours_A": {"Cu": [2.25, 2.35, 2.35, 2.37, 2.37, 2.54, 2.56, 2.57, 2.8]}, "next_atom_beyond_those_A": 2.98, "Voronoi_volume_A3": 11.7, "from_the_nearest_Cu_site_A": 0.39, "Bader_charge_e": -0.76}, "Cu_atom_farthest_off_a_site": {"height_A": 0.33, "neighbours_A": {"S": [2.25], "Cu": [2.33, 2.33, 2.35, 2.35, 2.38, 2.51, 2.51]}, "next_atom_beyond_those_A": 3.03, "Voronoi_volume_A3": 11.4, "from_the_nearest_Cu_site_A": 1.89}, "S_to_that_A": 2.25, "host_atoms_well_off_their_sites": 1, "over_the_lowest_form_eV": {"r²SCAN": 0.91}}, {"form": "C", "S": {"height_A": 0.51, "neighbours_A": {"Cu": [2.27, 2.34, 2.35, 2.35, 2.39, 2.42, 2.47, 2.48, 2.62, 2.91, 2.91]}, "next_atom_beyond_those_A": 3.31, "Voronoi_volume_A3": 11.1, "from_the_nearest_Cu_site_A": 0.35, "Bader_charge_e": -0.77}, "Cu_atom_farthest_off_a_site": {"height_A": 0.51, "neighbours_A": {"Cu": [2.26, 2.27, 2.31, 2.36, 2.38, 2.42, 2.42], "S": [2.27]}, "next_atom_beyond_those_A": 2.86, "Voronoi_volume_A3": 10.8, "from_the_nearest_Cu_site_A": 1.86}, "S_to_that_A": 2.27, "host_atoms_well_off_their_sites": 1, "over_the_lowest_form_eV": {"r²SCAN": 0.97}}], "lowest_form_over_the_lowest_state_of_S_here_eV": {"r²SCAN": 0.0, "PBEsol": 0.01, "RPBE": 0.0}, "main_hops": [{"hop": 1, "between_forms": ["A", "A"], "atoms_that_move_A": [["S", 2.53]], "S_at_the_top": {"height_A": 0.5, "neighbours_A": {"Cu": [2.1, 2.13, 2.26, 2.37, 2.37, 2.48, 2.49]}, "next_atom_beyond_those_A": 2.99, "Voronoi_volume_A3": 11.3, "Bader_charge_e": -0.78}, "top_over_its_two_ends_eV": {"r²SCAN": [0.63, 0.63]}, "top_over_the_lowest_form_eV": {"r²SCAN": 0.63}}, {"hop": 2, "between_forms": ["A", "one that isn't listed"], "atoms_that_move_A": [["Cu", 2.47], ["Cu", 2.16], ["S", 1.67]], "S_at_the_top": {"height_A": 0.37, "neighbours_A": {"Cu": [2.23, 2.24, 2.32, 2.34, 2.35, 2.38, 2.54, 2.63]}, "next_atom_beyond_those_A": 2.9, "Voronoi_volume_A3": 11.7, "Bader_charge_e": -0.76}, "top_over_the_lowest_form_eV": {"r²SCAN": 1.59}}, {"hop": 3, "between_forms": ["one that isn't listed", "B"], "atoms_that_move_A": [["Cu", 2.73], ["S", 1.0]], "S_at_the_top": {"height_A": 0.87, "neighbours_A": {"Cu": [2.34, 2.41, 2.43, 2.48, 2.51, 2.59, 2.6, 2.73, 2.75, 2.85, 2.88, 3.0]}, "next_atom_beyond_those_A": 3.4, "Voronoi_volume_A3": 12.6, "Bader_charge_e": -0.74}, "top_over_the_lowest_form_eV": {"r²SCAN": 1.6}}, {"hop": 4, "between_forms": ["B", "C"], "atoms_that_move_A": [["S", 2.04], ["Cu", 1.93], ["Cu", 1.75]], "S_at_the_top": {"height_A": 0.63, "neighbours_A": {"Cu": [2.27, 2.27, 2.29, 2.3, 2.32, 2.32]}, "next_atom_beyond_those_A": 2.76, "Voronoi_volume_A3": 11.4, "Bader_charge_e": -0.76}, "top_over_its_two_ends_eV": {"r²SCAN": [0.74, 0.68]}, "top_over_the_lowest_form_eV": {"r²SCAN": 1.65}}], "lowest_route_along_[1-10]": {"hops_in_a_repeat": 1, "repeat_A": {"[1-10]": 2.53, "[11-3]": 0.0}, "highest_hop": 1, "migration_barrier_eV": {"r²SCAN": 0.63, "PBEsol": 0.65, "RPBE": 0.53}}, "lowest_route_along_[11-3]": {"hops_in_a_repeat": 8, "repeat_A": {"[1-10]": 0.0, "[11-3]": 11.86}, "highest_hop": 4, "migration_barrier_eV": {"r²SCAN": 1.65, "PBEsol": 1.73, "RPBE": 1.45}}}], "result": {"in the perfect crystal": {"carried_in_r²SCAN_by": "S in place of Cu, with one Cu vacancy", "activation_energy_eV": {"r²SCAN": 1.47, "PBEsol": 1.61, "RPBE": 1.28}}, "along [1-10]": {"carried_in_r²SCAN_by": "S as an interstitial, or on a site beside an interstitial Cu atom", "activation_energy_eV": {"r²SCAN": 0.63, "PBEsol": 0.65, "RPBE": 0.53}}, "along [11-3]": {"carried_in_r²SCAN_by": "S in place of Cu, with one Cu vacancy", "activation_energy_eV": {"r²SCAN": 1.3, "PBEsol": 1.41, "RPBE": 1.12}}, "segregation_energy_eV_negative_if_bound": {"r²SCAN": -0.68, "PBEsol": -0.63, "RPBE": -0.58}, "easiest_top_over_the_lowest_state_in_the_perfect_crystal_eV": {"r²SCAN": -0.04, "PBEsol": 0.02, "RPBE": -0.04}, "easiest_direction_less_the_perfect_crystal_eV": {"r²SCAN": -0.84, "PBEsol": -0.96, "RPBE": -0.75}, "agreement": "The methods agree on the sign. In r²SCAN, PBEsol and RPBE the activation energy is lower along the boundary. They span 0.21 eV, or 22% of the largest.", "with_the_segregation_energy_counted": {"about": "That difference plus the segregation energy is the change in the activation energy of the flux of S, while it's dilute and in equilibrium with the perfect crystal. A strongly bound one soon fills its sites, and then gains less.", "easiest_direction_less_the_perfect_crystal_eV": {"r²SCAN": -1.52, "PBEsol": -1.59, "RPBE": -1.33}, "agreement": "The methods agree on the sign. In r²SCAN, PBEsol and RPBE that flux has a lower activation energy along the boundary. They span 0.26 eV, or 16% of the largest."}, "log10_rates": {"about": "The common logarithm of (kT/h) exp(−E/kT), per second, with that activation energy as E. The prefactor is assumed, and entropies and correlation are left out, so it may be off by a few powers of ten.", "at_100_C": {"easiest direction": {"r²SCAN": 4.4, "PBEsol": 4.1, "RPBE": 5.7, "spread": 1.6}, "perfect crystal": {"r²SCAN": -7.0, "PBEsol": -8.9, "RPBE": -4.4, "spread": 4.5}}, "at_400_C": {"easiest direction": {"r²SCAN": 8.4, "PBEsol": 8.3, "RPBE": 9.2, "spread": 0.9}, "perfect crystal": {"r²SCAN": 2.1, "PBEsol": 1.1, "RPBE": 3.6, "spread": 2.5}}}}, "structures": {"of": "S as an interstitial, or on a site beside an interstitial Cu atom, at the boundary, relaxed in r²SCAN", "cell_A": [[10.1135, 0.0, 0.0], [5.0567, 11.8591, 0.0], [0.0, 0.0, 24.1077]], "boundary_at_z_A": 12.05, "symbols": "Cu Cu Cu Cu Cu Cu Cu Cu Cu Cu Cu Cu Cu Cu Cu Cu Cu Cu Cu Cu Cu Cu Cu Cu Cu Cu Cu Cu Cu Cu Cu Cu Cu Cu Cu Cu Cu Cu Cu Cu Cu Cu Cu Cu Cu Cu Cu Cu Cu Cu Cu Cu Cu Cu Cu Cu Cu Cu Cu Cu Cu Cu Cu Cu Cu Cu Cu Cu Cu Cu Cu Cu Cu Cu Cu Cu Cu Cu Cu Cu Cu Cu Cu Cu Cu Cu Cu Cu Cu Cu Cu Cu Cu Cu Cu Cu Cu Cu Cu Cu Cu Cu Cu Cu Cu Cu Cu Cu Cu Cu Cu Cu Cu Cu Cu Cu Cu Cu Cu Cu Cu Cu Cu Cu Cu Cu Cu Cu Cu Cu Cu Cu Cu Cu Cu Cu Cu Cu Cu Cu Cu Cu Cu Cu Cu Cu Cu Cu Cu Cu Cu Cu Cu Cu Cu Cu Cu Cu Cu Cu Cu Cu Cu Cu Cu Cu Cu Cu Cu Cu Cu Cu Cu Cu Cu Cu Cu Cu Cu Cu Cu Cu Cu Cu Cu Cu Cu Cu Cu Cu Cu Cu Cu Cu Cu Cu Cu Cu Cu Cu Cu Cu Cu Cu Cu Cu Cu Cu Cu Cu Cu Cu Cu Cu Cu Cu Cu Cu Cu Cu Cu Cu Cu Cu Cu Cu Cu Cu Cu Cu Cu Cu Cu Cu Cu Cu Cu Cu Cu Cu Cu Cu Cu Cu Cu Cu Cu Cu S", "lowest_form_A": [[1.26, 0.14, 0.59], [0.0, 2.31, 0.65], [1.26, 4.42, 1.07], [0.0, 6.72, 1.41], [1.26, 8.96, 1.5], [1.26, 3.03, 22.61], [0.0, 0.79, 22.69], [1.26, 10.34, 23.04], [0.0, 8.24, 23.46], [1.26, 6.07, 23.52], [3.79, 0.14, 0.59], [2.53, 2.31, 0.65], [3.79, 4.42, 1.07], [2.53, 6.72, 1.41], [3.79, 8.96, 1.5], [3.79, 3.03, 22.61], [2.53, 0.79, 22.69], [3.79, 10.34, 23.04], [2.53, 8.24, 23.46], [3.79, 6.07, 23.52], [6.32, 0.14, 0.59], [5.06, 2.31, 0.65], [6.32, 4.42, 1.07], [5.06, 6.72, 1.41], [6.32, 8.96, 1.5], [6.32, 3.03, 22.61], [5.06, 0.79, 22.69], [6.32, 10.34, 23.04], [5.06, 8.24, 23.46], [6.32, 6.07, 23.52], [8.85, 0.14, 0.59], [7.58, 2.31, 0.65], [8.85, 4.42, 1.07], [7.58, 6.72, 1.41], [8.85, 8.96, 1.5], [8.85, 3.03, 22.61], [7.58, 0.79, 22.69], [8.85, 10.34, 23.04], [7.58, 8.24, 23.46], [8.85, 6.07, 23.52], [-0.0, 10.94, 2.36], [1.26, 1.3, 2.68], [0.0, 3.44, 2.97], [1.26, 5.64, 3.29], [0.0, 7.87, 3.58], [1.26, 9.92, 4.18], [-0.0, 0.21, 4.58], [1.26, 2.4, 4.9], [0.0, 4.58, 5.19], [1.26, 6.76, 5.51], [0.0, 8.88, 6.02], [1.27, 10.99, 6.52], [0.0, 1.31, 6.79], [1.27, 3.5, 7.1], [0.0, 5.67, 7.42], [1.26, 7.82, 7.86], [0.0, 9.88, 8.46], [1.26, 0.22, 8.68], [0.0, 2.45, 8.99], [1.27, 4.6, 9.34], [0.0, 6.8, 9.68], [1.26, 8.78, 10.55], [0.0, 11.03, 10.62], [1.38, 1.41, 10.79], [0.0, 3.65, 11.32], [1.27, 5.77, 11.46], [1.25, 11.7, 12.62], [0.0, 9.52, 12.68], [1.27, 7.44, 13.12], [0.0, 5.2, 13.49], [1.33, 3.05, 13.82], [-0.0, 0.78, 14.57], [1.26, 10.54, 14.74], [-0.0, 8.41, 15.04], [1.27, 6.22, 15.38], [0.0, 4.04, 15.75], [1.27, 1.94, 16.28], [0.0, 11.64, 16.65], [1.27, 9.46, 16.97], [0.0, 7.28, 17.28], [1.27, 5.1, 17.63], [0.0, 2.98, 18.12], [1.27, 0.86, 18.61], [0.0, 10.53, 18.89], [1.26, 8.35, 19.2], [-0.0, 6.17, 19.52], [1.27, 4.01, 19.95], [0.0, 1.95, 20.54], [1.26, 11.58, 20.81], [0.0, 9.39, 21.12], [1.26, 7.25, 21.42], [0.0, 5.02, 21.76], [2.53, 10.94, 2.35], [3.79, 1.3, 2.69], [2.53, 3.44, 2.98], [3.79, 5.64, 3.29], [2.53, 7.86, 3.58], [3.79, 9.91, 4.16], [2.53, 0.21, 4.59], [3.8, 2.4, 4.9], [2.53, 4.58, 5.19], [3.79, 6.76, 5.51], [2.52, 8.87, 6.01], [3.79, 10.97, 6.48], [2.53, 1.32, 6.81], [3.8, 3.51, 7.11], [2.53, 5.68, 7.43], [3.79, 7.82, 7.85], [2.52, 9.86, 8.44], [3.79, 0.26, 8.74], [2.55, 2.48, 9.01], [3.8, 4.61, 9.36], [2.53, 6.81, 9.68], [3.79, 8.78, 10.56], [2.51, 11.0, 10.6], [3.83, 1.49, 10.95], [2.55, 3.6, 11.42], [3.8, 5.78, 11.46], [3.74, 11.62, 12.62], [2.52, 9.51, 12.69], [3.79, 7.42, 13.14], [2.54, 5.17, 13.49], [3.81, 2.93, 13.61], [2.55, 0.89, 14.44], [3.78, 10.51, 14.76], [2.52, 8.39, 15.05], [3.8, 6.22, 15.38], [2.55, 4.03, 15.71], [3.8, 1.94, 16.24], [2.53, 11.63, 16.67], [3.79, 9.44, 16.99], [2.53, 7.28, 17.29], [3.8, 5.1, 17.62], [2.54, 2.97, 18.11], [3.79, 0.86, 18.58], [2.53, 10.53, 18.9], [3.79, 8.34, 19.2], [2.53, 6.17, 19.53], [3.8, 4.01, 19.94], [2.53, 1.95, 20.54], [3.79, 11.58, 20.82], [2.53, 9.39, 21.12], [3.79, 7.25, 21.43], [2.53, 5.02, 21.76], [5.06, 10.94, 2.35], [6.32, 1.3, 2.69], [5.06, 3.44, 2.98], [6.32, 5.64, 3.29], [5.06, 7.86, 3.58], [6.32, 9.91, 4.16], [5.06, 0.22, 4.61], [6.32, 2.4, 4.9], [5.06, 4.58, 5.2], [6.32, 6.76, 5.51], [5.06, 8.86, 6.0], [6.32, 10.97, 6.48], [5.06, 1.32, 6.83], [6.32, 3.51, 7.11], [5.06, 5.68, 7.43], [6.32, 7.82, 7.85], [5.06, 9.86, 8.42], [6.32, 0.26, 8.74], [5.06, 2.47, 9.04], [6.32, 4.61, 9.35], [5.06, 6.82, 9.67], [6.32, 8.78, 10.56], [5.06, 10.98, 10.58], [6.29, 1.49, 10.95], [5.06, 3.6, 11.43], [6.32, 5.78, 11.46], [6.38, 11.62, 12.62], [5.06, 9.5, 12.7], [6.32, 7.42, 13.14], [5.06, 5.16, 13.49], [6.31, 2.93, 13.61], [5.06, 0.91, 14.4], [6.33, 10.51, 14.76], [5.06, 8.39, 15.06], [6.31, 6.22, 15.38], [5.06, 4.01, 15.68], [6.32, 1.94, 16.24], [5.06, 11.61, 16.72], [6.32, 9.44, 16.99], [5.06, 7.28, 17.3], [6.32, 5.1, 17.62], [5.06, 2.97, 18.09], [6.32, 0.86, 18.58], [5.06, 10.52, 18.92], [6.32, 8.34, 19.21], [5.06, 6.17, 19.52], [6.32, 4.01, 19.94], [5.06, 1.95, 20.53], [6.32, 11.58, 20.82], [5.06, 9.38, 21.13], [6.32, 7.25, 21.43], [5.06, 5.02, 21.76], [7.59, 10.94, 2.35], [8.85, 1.3, 2.68], [7.58, 3.44, 2.98], [8.85, 5.64, 3.29], [7.59, 7.86, 3.58], [8.85, 9.92, 4.18], [7.58, 0.21, 4.59], [8.85, 2.4, 4.9], [7.58, 4.58, 5.19], [8.85, 6.76, 5.51], [7.59, 8.87, 6.01], [8.85, 10.99, 6.52], [7.58, 1.32, 6.81], [8.85, 3.5, 7.1], [7.59, 5.67, 7.43], [8.86, 7.82, 7.86], [7.59, 9.87, 8.44], [8.85, 0.21, 8.67], [7.56, 2.48, 9.01], [8.84, 4.6, 9.34], [7.58, 6.81, 9.67], [8.85, 8.78, 10.54], [7.61, 11.01, 10.6], [8.74, 1.41, 10.78], [7.56, 3.6, 11.42], [8.84, 5.77, 11.46], [8.86, 11.7, 12.62], [7.59, 9.51, 12.69], [8.85, 7.44, 13.12], [7.57, 5.17, 13.49], [8.79, 3.05, 13.82], [7.56, 0.89, 14.44], [8.85, 10.54, 14.74], [7.59, 8.39, 15.05], [8.85, 6.22, 15.38], [7.57, 4.03, 15.71], [8.84, 1.94, 16.27], [7.58, 11.63, 16.67], [8.85, 9.46, 16.97], [7.59, 7.28, 17.29], [8.85, 5.1, 17.64], [7.58, 2.98, 18.11], [8.85, 0.86, 18.61], [7.58, 10.53, 18.9], [8.85, 8.35, 19.2], [7.58, 6.17, 19.53], [8.85, 4.01, 19.95], [7.58, 1.95, 20.54], [8.85, 11.58, 20.81], [7.58, 9.39, 21.12], [8.85, 7.25, 21.42], [7.58, 5.02, 21.76], [-0.0, 1.7, 12.53]], "top_of_the_easiest_route_A": [[1.26, 0.14, 0.59], [0.0, 2.31, 0.65], [1.26, 4.42, 1.07], [0.0, 6.72, 1.41], [1.26, 8.96, 1.5], [1.26, 3.03, 22.61], [0.0, 0.79, 22.69], [1.26, 10.34, 23.04], [0.0, 8.24, 23.46], [1.26, 6.07, 23.52], [3.79, 0.14, 0.59], [2.53, 2.31, 0.65], [3.79, 4.42, 1.07], [2.53, 6.72, 1.41], [3.79, 8.96, 1.5], [3.79, 3.03, 22.61], [2.53, 0.79, 22.69], [3.79, 10.34, 23.04], [2.53, 8.24, 23.46], [3.79, 6.07, 23.52], [6.32, 0.14, 0.59], [5.06, 2.31, 0.65], [6.32, 4.42, 1.07], [5.06, 6.72, 1.41], [6.32, 8.96, 1.5], [6.32, 3.03, 22.61], [5.06, 0.79, 22.69], [6.32, 10.34, 23.04], [5.06, 8.24, 23.46], [6.32, 6.07, 23.52], [8.85, 0.14, 0.59], [7.58, 2.31, 0.65], [8.85, 4.42, 1.07], [7.58, 6.72, 1.41], [8.85, 8.96, 1.5], [8.85, 3.03, 22.61], [7.58, 0.79, 22.69], [8.85, 10.34, 23.04], [7.58, 8.24, 23.46], [8.85, 6.07, 23.52], [0.0, 10.94, 2.36], [1.26, 1.3, 2.68], [-0.0, 3.43, 2.97], [1.26, 5.63, 3.29], [0.0, 7.85, 3.58], [1.26, 9.9, 4.17], [-0.0, 0.19, 4.57], [1.26, 2.38, 4.88], [0.0, 4.55, 5.19], [1.27, 6.74, 5.52], [0.0, 8.85, 6.02], [1.26, 10.96, 6.51], [-0.0, 1.28, 6.77], [1.27, 3.48, 7.09], [0.01, 5.63, 7.43], [1.27, 7.79, 7.86], [-0.0, 9.85, 8.45], [1.26, 0.1, 8.55], [-0.02, 2.43, 8.96], [1.27, 4.55, 9.35], [0.01, 6.75, 9.69], [1.26, 8.76, 10.54], [0.01, 11.0, 10.61], [1.27, 1.2, 10.56], [-0.03, 3.54, 11.38], [1.27, 5.71, 11.48], [1.26, 11.67, 12.62], [0.01, 9.5, 12.69], [1.26, 7.42, 13.12], [-0.03, 5.23, 13.53], [1.26, 3.26, 14.2], [-0.01, 0.89, 14.4], [1.26, 10.55, 14.74], [-0.0, 8.41, 15.04], [1.26, 6.24, 15.4], [-0.08, 4.13, 15.88], [1.26, 1.95, 16.3], [0.0, 11.65, 16.65], [1.27, 9.47, 16.97], [-0.0, 7.3, 17.29], [1.27, 5.14, 17.7], [-0.01, 2.99, 18.13], [1.26, 0.87, 18.6], [0.0, 10.54, 18.89], [1.26, 8.37, 19.2], [-0.01, 6.2, 19.56], [1.26, 4.02, 19.97], [-0.0, 1.96, 20.54], [1.26, 11.59, 20.8], [0.0, 9.4, 21.12], [1.26, 7.27, 21.44], [-0.0, 5.03, 21.77], [2.53, 10.94, 2.36], [3.8, 1.29, 2.68], [2.53, 3.43, 2.97], [3.79, 5.63, 3.29], [2.53, 7.85, 3.58], [3.79, 9.9, 4.16], [2.53, 0.19, 4.57], [3.79, 2.38, 4.89], [2.53, 4.55, 5.19], [3.79, 6.73, 5.52], [2.53, 8.85, 6.02], [3.8, 10.95, 6.5], [2.53, 1.28, 6.77], [3.81, 3.48, 7.1], [2.53, 5.64, 7.44], [3.78, 7.77, 7.85], [2.53, 9.84, 8.45], [3.78, 0.21, 8.71], [2.56, 2.43, 8.97], [3.8, 4.55, 9.36], [2.52, 6.76, 9.69], [3.78, 8.72, 10.55], [2.52, 11.0, 10.61], [3.84, 1.42, 10.89], [2.57, 3.54, 11.38], [3.79, 5.72, 11.47], [3.77, 11.63, 12.6], [2.52, 9.5, 12.68], [3.8, 7.42, 13.12], [2.56, 5.23, 13.53], [3.82, 3.0, 13.71], [2.54, 0.89, 14.4], [3.8, 10.56, 14.74], [2.53, 8.41, 15.03], [3.82, 6.26, 15.4], [2.6, 4.13, 15.88], [3.78, 1.96, 16.22], [2.53, 11.66, 16.65], [3.79, 9.48, 16.97], [2.53, 7.3, 17.29], [3.83, 5.15, 17.69], [2.54, 2.99, 18.13], [3.79, 0.87, 18.57], [2.53, 10.54, 18.89], [3.79, 8.37, 19.2], [2.53, 6.2, 19.56], [3.8, 4.02, 19.96], [2.53, 1.96, 20.54], [3.79, 11.59, 20.8], [2.53, 9.4, 21.12], [3.8, 7.27, 21.44], [2.53, 5.03, 21.77], [5.05, 10.93, 2.34], [6.32, 1.29, 2.69], [5.06, 3.43, 2.97], [6.32, 5.62, 3.28], [5.05, 7.84, 3.58], [6.32, 9.88, 4.13], [5.06, 0.2, 4.6], [6.32, 2.37, 4.91], [5.06, 4.55, 5.19], [6.32, 6.72, 5.51], [5.05, 8.82, 6.0], [6.32, 10.91, 6.41], [5.06, 1.29, 6.82], [6.32, 3.48, 7.12], [5.06, 5.63, 7.44], [6.32, 7.76, 7.84], [5.05, 9.8, 8.4], [6.32, 0.22, 8.73], [5.07, 2.43, 9.04], [6.32, 4.56, 9.37], [5.05, 6.76, 9.68], [6.32, 8.73, 10.55], [5.02, 10.92, 10.56], [6.33, 1.46, 10.96], [5.07, 3.54, 11.45], [6.32, 5.74, 11.47], [6.32, 11.55, 12.56], [5.05, 9.48, 12.68], [6.32, 7.41, 13.14], [5.07, 5.16, 13.5], [6.32, 2.93, 13.62], [5.05, 0.91, 14.38], [6.32, 10.55, 14.74], [5.06, 8.42, 15.04], [6.32, 6.24, 15.39], [5.08, 4.04, 15.7], [6.32, 1.94, 16.21], [5.06, 11.66, 16.65], [6.32, 9.48, 16.97], [5.07, 7.32, 17.3], [6.32, 5.12, 17.63], [5.06, 2.98, 18.08], [6.32, 0.87, 18.57], [5.06, 10.55, 18.89], [6.32, 8.38, 19.21], [5.07, 6.2, 19.55], [6.32, 4.02, 19.93], [5.06, 1.96, 20.53], [6.32, 11.59, 20.81], [5.05, 9.4, 21.12], [6.32, 7.27, 21.44], [5.06, 5.03, 21.76], [7.59, 10.93, 2.34], [8.85, 1.29, 2.68], [7.58, 3.43, 2.97], [8.85, 5.62, 3.29], [7.59, 7.84, 3.58], [8.85, 9.9, 4.16], [7.58, 0.19, 4.6], [8.84, 2.38, 4.89], [7.58, 4.55, 5.19], [8.86, 6.73, 5.52], [7.59, 8.82, 6.0], [8.84, 10.95, 6.5], [7.59, 1.29, 6.82], [8.84, 3.48, 7.1], [7.59, 5.63, 7.44], [8.86, 7.77, 7.85], [7.59, 9.8, 8.4], [8.86, 0.21, 8.71], [7.58, 2.43, 9.04], [8.85, 4.55, 9.36], [7.59, 6.76, 9.68], [8.86, 8.72, 10.55], [7.62, 10.92, 10.56], [8.82, 1.41, 10.89], [7.59, 3.55, 11.45], [8.85, 5.72, 11.47], [8.88, 11.64, 12.6], [7.59, 9.48, 12.68], [8.84, 7.42, 13.12], [7.58, 5.16, 13.5], [8.83, 3.0, 13.72], [7.59, 0.91, 14.38], [8.85, 10.56, 14.74], [7.58, 8.42, 15.04], [8.82, 6.26, 15.4], [7.57, 4.04, 15.7], [8.86, 1.96, 16.22], [7.58, 11.66, 16.65], [8.85, 9.48, 16.97], [7.58, 7.32, 17.3], [8.82, 5.15, 17.69], [7.58, 2.98, 18.08], [8.85, 0.87, 18.57], [7.59, 10.55, 18.89], [8.85, 8.37, 19.2], [7.57, 6.2, 19.55], [8.84, 4.02, 19.96], [7.58, 1.96, 20.52], [8.85, 11.59, 20.8], [7.59, 9.4, 21.12], [8.85, 7.27, 21.44], [7.58, 5.03, 21.76], [1.27, 1.96, 12.56]]}, "run_times": ["search for forms and paths on the learned potential PET-MAD, 15 runs (107 to 249 atoms): 2 to 5,277 s each on 8 vCPUs (AMD EPYC, Intel Xeon).", "search for forms and paths on the learned potential PET-MAD, 2 runs (247 to 249 atoms): 4,825 to 5,752 s each on 16 vCPUs (AMD EPYC).", "force constants on the learned potential PET-MAD, from which DFT's optimiser starts, 17 runs (247 to 249 atoms): 90 to 393 s each on 8 vCPUs (AMD EPYC, Intel Xeon).", "r²SCAN relaxations of forms, paths and saddles in the DFT code, 18 runs (247 to 249 atoms): 16 to 114 s each on one H100.", "r²SCAN single point, with a search for lower electronic states, in the DFT code, 21 runs (107 to 249 atoms): 41 to 94 s each on one H100.", "PBEsol stresses of the perfect crystal, for its lattice, in the DFT code (1 atoms): 4 s on 16 vCPUs (AMD EPYC).", "PBEsol single point, with a search for lower electronic states, in the DFT code, 9 runs (247 to 249 atoms): 38 to 58 s each on one H100.", "RPBE stresses of the perfect crystal, for its lattice, in the DFT code (1 atoms): 5 s on 16 vCPUs (AMD EPYC).", "RPBE single point, with a search for lower electronic states, in the DFT code, 9 runs (247 to 249 atoms): 40 to 48 s each on one H100.", "r²SCAN single point, with a search for lower electronic states, in the DFT code, 4 runs (107 to 248 atoms): 30 to 76 s each on one H200.", "PBEsol single point, with a search for lower electronic states, in the DFT code (248 atoms): 39 s on one H200.", "RPBE single point, with a search for lower electronic states, in the DFT code (248 atoms): 40 s on one H200.", "r²SCAN relaxations of forms, paths and saddles in the DFT code, 4 runs (107 to 108 atoms): 102 to 197 s each on 8 vCPUs (AMD EPYC).", "PBEsol single point, with a search for lower electronic states, in the DFT code, 4 runs (107 to 108 atoms): 311 to 346 s each on 8 vCPUs (AMD EPYC).", "RPBE single point, with a search for lower electronic states, in the DFT code, 4 runs (107 to 108 atoms): 335 to 354 s each on 8 vCPUs (AMD EPYC).", "r²SCAN single point, with a search for lower electronic states, in the DFT code (108 atoms): 371 s on 16 vCPUs (AMD EPYC)."]}